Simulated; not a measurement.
{"reaction": "Ru(CH2CHCHCH2)(PhEt) + CH3 → Ru(cyclo[C(CHCH3)CHCHCHCHCH])(CH2CHCHCH2) + CH4", "what": "Abstraction in the gas: CH3 takes H from C.", "abbreviations": {"PhEt": "ethylbenzene, C8H10", "CH2CHCHCH2": "butadiene"}, "about": "One reaction of two uncharged molecules in the gas. The first is a precursor for atomic layer or chemical vapour deposition, a fragment of one or the product of its earlier exchanges, and the other a co-reactant, etchant, by-product or radical that it may meet. Such reactions run where doses overlap, and are only analogues of those on a surface. The reaction was listed by rule, so the same pair may react faster in another way, and its molecules may never have been made. Each is taken as a monomer, though some, such as BH3 and many of Al's, dimerise. Formulas show which atoms are joined, and no multiple bonds.", "method": {"program": "PySCF 2.15.1, in Gaussian basis sets with density fitting. Elements beyond Kr have scalar-relativistic core potentials, and lighter ones no relativity.", "search": "The learned potential OrbMol-v2 searched each molecule's shapes, conformers and spins. It sought the path from random guesses with the bonds half made, and by drawing the free molecules together, and followed each saddle down on both sides. Isomers of one complex are taken to interconvert freely.", "structures": "The lowest few forms of each molecule and the lowest path's saddles were relaxed in ωB97X-D3(BJ), in def2-TZVP with def2-SVP on C and H. So were that path's intermediates, and the reactants' complex and the deepest one where the potential binds them by over 34 kJ/mol, in one whole spin. That functional also gave the harmonic vibrations (by finite differences), the dipoles, the Mayer bond orders and the Hirshfeld charges, whose free atoms are spherical, spin-restricted Hartree–Fock ones.", "energies": "Single points on those structures in def2-TZVPD, with no counterpoise correction. ωB97M-V is the main method, and each molecule has the spin that is lowest in it. Open shells are unrestricted, and so is a singlet saddle, pair's complex or molecule with a partly filled d shell, where ωB97X-D3(BJ) finds that lower. Those states were tested for stability only in that functional, from which the others start. The d⁰ molecules of Cr, Ru and Os were tested too, unless a doubt says otherwise, but are taken as open shells only where all four functionals prefer that by 8 kJ/mol or more, since exact exchange favours it. Other singlet molecules are restricted and untested. r²SCAN has no exact exchange, and usually puts barriers too low. Spin–orbit coupling is left out, but for the levels of free O, OH and halogen atoms, which are from separate first-order PBE0 runs in our DFT code.", "thermal_terms": "Ideal gases at 1 bar, of rigid rotors with unscaled harmonic vibrations, each in one conformer. The entropy of modes under about 100 cm⁻¹ is damped by Grimme's formula. All the methods share these terms.", "rates": "Transition-state theory from the free reactants over each saddle, with Eckart's tunnelling. That is in series with their meeting, as hard spheres 5 Å across, and with the products' parting, by detailed balance with such a meeting (or for a single product, with its falling apart at kT/h). They're forward rates, in the limit of high pressure, with any complex in a steady state. An error of 10 kJ/mol changes one eightfold at 300 °C. The shared entropies' error can be tenfold too, and isn't in the spread."}, "known_errors": ["Against measurements on small molecules, ωB97M-V missed three of our five marks. Its reaction enthalpies are off by 7 kJ/mol on average (8%) in 27 cases with no transition metal, which passed, and by 20 (24%) in 14 with one, which missed. Its 16 rates of abstraction are off threefold on average, which passed. Its 12 other rates are off twentyfold, and their changes between like cases by 106%, which missed. The worst are its only two of transition metals: Ti(NMe2)4 with NH3 is ten million times too slow, for no known reason, and Fe(CO)4 with H2, which changes spin, 20,000 times too fast. Its 20 activation energies are off by 7 kJ/mol (42%), which missed. In that order CCSD(T), which lacks that Ti case, is off by 6%, 16%, elevenfold, eightfold and 21%. Four more cases have no calculated rate. Nearly all the rates are of silanes and germanes, and none is of Mo, W, Ru, Rh or Ir, nor of an exchange between centres, a silylation, an addition to an oxo or a transfer of O.", "In 47 random cases with a rate, most of them small, a separate search from other random starts gave one over ten times higher in 1 (2%), by 300,000 times, and over ten times lower in 2.", "DFT refines only the potential's lowest saddle for a stage, unless that fails. "], "molecules": {"Ru(CH2CHCHCH2)(PhEt)": {"spin": "singlet", "reacting_bonds": ["C–H 1.10 Å, order 0.94"], "charges_e": ["Ru +0.32", "C -0.07"], "dipole_D": 2.41, "symmetry_number": 1}, "CH3": {"spin": "doublet", "dipole_D": 0.0, "symmetry_number": 6}, "Ru(cyclo[C(CHCH3)CHCHCHCHCH])(CH2CHCHCH2)": {"spin": "doublet", "charges_e": ["Ru +0.33"], "dipole_D": 1.99, "symmetry_number": 1}, "CH4": {"spin": "singlet", "reacting_bonds": ["C–H 1.10 Å, order 1.00"], "dipole_D": 0.0, "symmetry_number": 12}}, "reaction_enthalpy_at_298_K_kJ_mol": {"ωB97M-V": -61.3, "PW6B95-D3(BJ)": -75.4, "PBE0-D3(BJ)": -68.5, "r²SCAN-D4": -70.5, "range": "14.1 kJ/mol, 20% of their mean size", "signs": "agree"}, "of_which_zero_point_kJ_mol": 2.7, "reaction_entropy_at_298_K_J_mol_K": -3.0, "ωB97M-V_reaction_free_energy_at_1_bar_kJ_mol": {"100 °C": -60.3, "200 °C": -60.1, "300 °C": -59.9, "400 °C": -59.7}, "paths": [{"whole_spin": "doublet", "tries": 224, "path": "The lowest found. A lower one may exist.", "stages": [{"saddle_between": "the reactants' complex and the products' complex, by descents on the potential, whose saddle is like this one", "imaginary_mode_cm-1": "1757i", "enthalpy_over_the_free_reactants_at_298_K_kJ_mol": {"ωB97M-V": 38.2, "PW6B95-D3(BJ)": 27.0, "PBE0-D3(BJ)": 23.8, "r²SCAN-D4": 22.7, "range": "15.5 kJ/mol, 56% of their mean size", "signs": "agree"}, "of_which_zero_point_kJ_mol": -3.5, "entropy_at_298_K_J_mol_K": -139.1, "parting": ["C–H 1.30 Å, order 0.53"], "forming": ["C–H 1.40 Å, order 0.52"], "charge_on_the_first_reactants_atoms_e": 0.01, "spin_on_them": 0.47, "structure_Å": "Ru 0.00 0.00 0.00; C 1.62 1.04 -0.92; H 2.63 0.63 -0.83; H 1.38 1.38 -1.94; C 1.12 1.78 0.21; H 1.71 1.98 1.11; C -0.28 2.09 0.17; H -0.77 2.53 1.05; C -1.00 1.62 -0.98; H -2.09 1.68 -0.93; H -0.60 1.81 -1.98; C 1.07 -4.04 -2.08; H 1.72 -4.31 -2.93; H 0.02 -4.12 -2.42; H 1.22 -4.78 -1.29; C 1.38 -2.63 -1.59; H 1.20 -1.85 -2.61; H 2.44 -2.49 -1.35; C 0.50 -2.11 -0.51; C -0.88 -1.88 -0.75; H -1.30 -2.07 -1.74; C -1.71 -1.33 0.28; H -2.75 -1.10 0.05; C -1.19 -1.05 1.56; H -1.83 -0.62 2.33; C 0.20 -1.24 1.80; H 0.63 -0.97 2.77; C 1.03 -1.76 0.77; H 2.10 -1.87 0.95; C 0.93 -1.03 -3.71; H 1.88 -0.54 -3.93; H 0.16 -0.36 -3.31; H 0.58 -1.71 -4.50"}], "lowest_complexes_found": [{"what": "the reactants' complex", "enthalpy_over_the_free_reactants_at_298_K_kJ_mol": {"ωB97M-V": -8.0, "PW6B95-D3(BJ)": -8.4, "PBE0-D3(BJ)": -8.1, "r²SCAN-D4": -6.0, "range": "2.4 kJ/mol, of values near zero", "signs": "agree"}, "entropy_at_298_K_J_mol_K": -108.9, "parting": ["C–H 1.10 Å, order 0.94"], "forming": ["C–H 2.90 Å, order 0.02"], "charge_on_the_first_reactants_atoms_e": 0.01, "spin_on_them": 0.03}]}], "rates": {"°C": [100, 200, 300, 400], "log10_rate_constant_cm3_per_molecule_and_s": {"ωB97M-V": [-18.1, -17.2, -16.5, -16.0], "PW6B95-D3(BJ)": [-16.6, -16.0, -15.5, -15.1], "PBE0-D3(BJ)": [-16.2, -15.7, -15.2, -14.9], "r²SCAN-D4": [-16.1, -15.6, -15.1, -14.8], "range": [2.0, 1.6, 1.4, 1.2]}, "ωB97M-V_log10_chance_per_collision": [-8.9, -8.0, -7.4, -6.9], "ωB97M-V_limited_at_300_°C_by": "a saddle", "ωB97M-V_tunnelling_factor_at_the_highest_saddle": [9.5, 3.7, 2.4, 1.9]}, "run_times": ["search over shapes, conformers and spins, with the learned potential OrbMol-v2, 2 runs (28 to 29 atoms): 125 to 184 s each on 16 vCPUs (AMD EPYC, Intel Xeon).", "ωB97X-D3(BJ) relaxations and vibrations, and single points in four functionals, in PySCF, 2 runs (28 to 29 atoms): 4,377 to 9,138 s each on 8 vCPUs (AMD EPYC).", "search over shapes, conformers and spins, with the learned potential OrbMol-v2, 2 runs (4 to 5 atoms): 9 to 13 s each on 4 vCPUs (AMD EPYC, Intel Xeon).", "ωB97X-D3(BJ) relaxations and vibrations, and single points in four functionals, in PySCF, 2 runs (4 to 5 atoms): 15 to 17 s each on 4 vCPUs (AMD EPYC).", "search for a reaction's path, with the learned potential OrbMol-v2, 2 runs (33 atoms): 1,466 to 1,842 s each on 16 vCPUs (AMD EPYC).", "ωB97X-D3(BJ) saddle search and vibrations, and single points in four functionals, in PySCF (33 atoms): 5,816 s on 16 vCPUs (AMD EPYC).", "ωB97X-D3(BJ) relaxation of a complex, its vibrations, and single points in four functionals, in PySCF (33 atoms): 7,307 s on 16 vCPUs (AMD EPYC)."]}